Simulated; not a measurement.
{"material": "P-6m2 WC(10-10) on Pm-3m SrTiO₃(110)", "family": "metals on semiconductors and insulators", "design": {"substrate": "SrTiO3", "film": "WC", "fit": 1}, "method": "One abrupt interface between two stoichiometric slabs in vacuum, at 0 K, with the film strained to the substrate. Indices are on the axes of each space group's standard setting. Each crystal was relaxed beforehand in r²SCAN+rVV10 in VASP. The learned potential PET-MAD ranked its faces and endings, and with D3 chose the arrangement, and but for magnetic metals and some other magnets set the film's thinning and inner displacements and each slab's far face, which DFT holds as they are. r²SCAN+rVV10 in our DFT code (PAW, 480 eV, dipole correction) relaxed up to 6 Å on each side of the interface, and the same atoms of each slab alone, for up to three pairs of endings. The values are those of the pair with the highest work of separation less the cost of its two cuts, which is the potential's less what the bare slabs gain in DFT. Band edges are those of the unstrained bulk crystals in HSE06, plus any spin–orbit shift from r²SCAN in VASP, lined up by the atoms' potentials in each slab's middle, and followed to the interface along any field there.", "check_against_measurements": {"summary": "The barriers were compared with published measurements on 249 pairs, whatever face was measured and with a pair's two barriers related by its measured gap, and were 0.45 eV off for electrons and 0.53 for holes (root mean square), with the largest misses on wide gaps. Their differences between two substrates under one metal beat predicting none, though for electrons only narrowly without the gaps of over 5 eV, but those between two metals on one substrate didn't: they were 0.44 eV off against 0.38, though 70% of those measured at 0.2 eV or more had the right sign. The works were compared with those of 62 pairs, mostly from liquid drops on ceramics or glass and then raised by 28% (the median by which the solid metals' calculated surface energies exceed their liquids' measured surface tensions), and were 0.76 J/m² too high on average, most of all on nitrides, SiC and diamond, and their differences were worse than predicting none (1.04 against 0.54 J/m²). The dipole is unchecked. Where two metals' barriers were calculated to differ by 0.65 eV or more, the measured difference was typically a third of that, so a ranking of metals is the calculation's, and may not hold in real contacts. The 25 electron barriers that were calculated at 0.6 eV or less, with 1.5 eV or more for holes, were 0.5 eV too low on average. About a fifth of the library was added after this comparison: most of its magnets, ordered alloys and semimetals, every crystal of over 24 atoms, and those with Pr, Nd or a noble gas. Eleven electron barriers with those metals, seven of them Cr's, were then 0.77 eV off, or 0.43 without Cr on BN, which was 2.2 eV too low. Three more were stopped unfinished.", "properties": {"electron barrier": {"bar": "missed, with an error in a change of substrate of 0.63 eV, against a bar of 0.40 and 1.31 for predicting no change", "least_change_taken_as_resolved": "0.65 eV"}, "hole barrier": {"bar": "missed, with an error in a change of substrate of 0.80 eV, against a bar of 0.40 and 1.71 for predicting no change", "least_change_taken_as_resolved": "0.8 eV"}}, "failed": {"a barrier's change between two metals on one substrate": "an error of 0.44 eV, against a bar of 0.40 and 0.38 for predicting no change", "work of separation": "an error in a change of 1.04 J/m², against a bar of 0.45 and 0.54 for predicting no change"}}, "known_limit": "Against measurements of liquid metals on crystals with a gap, this method's works of separation did worse than predicting no change. They are those of ideal, clean faces, and can be many times the measured ones, above all on diamond, SiC and nitrides.", "warnings": ["Nothing tests how far the two crystals would react in time, or whether this interface could be grown. Other faces, endings or oxygen contents can give very different values."], "caution": "Some of these results are doubtful; see the notes after them.", "substrate": {"formula": "SrTiO3", "space_group": "Pm-3m", "lattice_lengths_A": [3.902, 3.902, 3.902], "face": "(110)", "cells_in_the_ending": 1, "outer_planes_before_relaxing": "O, SrTiO at 1.4 Å, O₂ at 2.8 Å (the cut goes through a plane of O₂, and leaves it partly filled, with O)", "on_the_relaxed_bare_face": "each element's outermost atom lies at a depth of 0.0 Å for O, 1.0 Å for Ti and 1.0 Å for Sr", "hse06_gap_eV": 3.34, "r2scan_rvv10_gap_without_spin_orbit_coupling_eV": 2.27, "spin_orbit_coupling_included": true, "bare_ionisation_energy_eV": 7.16, "bare_electron_affinity_eV": 3.83}, "film": {"formula": "WC", "space_group": "P-6m2", "lattice_lengths_A": [2.905, 2.905, 2.833], "face": "(10-10)", "cells_in_the_ending": 1, "outer_planes_before_relaxing": "C, W at 0.8 Å, C at 2.5 Å", "on_the_relaxed_bare_face": "each element's outermost atom lies at a depth of 0.0 Å for C and 0.6 Å for W", "note": "The lattice lengths are the unstrained crystal's, and the bare levels the strained film's.", "bare_work_function_eV": 5.5}, "fit": "8 cells of WC(10-10) on 3 of SrTiO₃(110), with [0001] along [1-10], in 64.6 Å² and 185 atoms; the film is strained by +0.7% and −2.6% in the plane and +0.6% along its normal", "values": {"electron_barrier_eV": 0.12, "hole_barrier_eV": 3.22, "work_of_separation_J_per_m2": 1.2, "shortest_distance_across_A": 1.41, "interface_dipole_eV": 1.56}, "standard_errors": {"electron_barrier_eV": 0.2, "hole_barrier_eV": 0.2, "interface_dipole_eV": 0.2}, "definitions": {"electron_barrier_eV": "The substrate's conduction edge less the Fermi level.", "hole_barrier_eV": "The Fermi level less the substrate's valence edge.", "work_of_separation_J_per_m2": "The energy to part the interface into two relaxed slabs, with the film still strained.", "shortest_distance_across_A": "The shortest distance between an atom of the substrate and one of the film.", "interface_dipole_eV": "How far joining raises the film's levels against the substrate's, from where a common vacuum level puts them.", "standard_errors": "Rough allowances for tied endings, a field in a slab, charge in r²SCAN's bands or a semimetal's gap on the k-mesh. They aren't statistical, and leave out the method's own error."}, "search": ["the learned potential PET-MAD, with D3's dispersion, relaxed 32 placings, and has a work of separation of 0.94 J/m² for this one", "SrTiO₃ ends, before relaxing and in one cell of its face, in O, SrTiO at 1.4 Å, O₂ at 2.8 Å (the cut goes through a plane of O₂, and leaves it partly filled, with O)", "WC ends, before relaxing and in one cell of its face, in C, W at 0.8 Å, C at 2.5 Å"], "other_endings": [], "bonding": "shortest distance across 1.41 Å (C–O, the film's atom first); contacts within 1.17 times their covalent radii and 0.7 Å of both atoms' shortest: C–O 4.6 per nm² at 1.41 Å, C–Sr 3.1 per nm² at 2.87–2.97 Å, W–Sr 3.1 per nm² at 3.48 Å", "structure": {"cell_A": [[0.0, 5.518, 0.0], [-11.706, 0.0, 0.0], [0.0, 0.0, 44.8]], "symbols": "O Sr Ti O O O Sr Ti O O O Sr Ti O O O Sr Ti O O O Sr Ti O O O Sr Ti O O O Sr Ti O O O Sr Ti O O O Sr Ti O O O Sr Ti O O O Sr Ti O O O Sr Ti O O O Sr Ti O O O Sr Ti O O O Sr Ti O O O Sr Ti O O O Sr Ti O O O Sr Ti O O O Sr Ti O O O Sr Ti O O O Sr Ti O O W C W C W C W C W C W C W C W C W C W C W C W C W C W C W C W C W C W C W C W C W C W C W C W C W C W C W C W C W C W C W C W C W C W C W C W C W C W C W C W C", "substrate_atoms": 105, "positions_from_the_learned_potential_A": [[-5.85, 4.44, 6.94], [-7.8, 0.07, 8.02], [-5.85, 3.03, 7.97], [-7.8, 2.6, 7.85], [-5.85, 1.2, 9.26], [-5.85, 3.96, 9.52], [-7.8, 2.79, 10.79], [-5.85, 0.07, 10.75], [-7.8, 5.5, 10.75], [-5.85, 4.14, 12.14], [-5.85, 1.38, 12.14], [-7.8, 0.0, 13.52], [-5.85, 2.76, 13.52], [-7.8, 2.76, 13.52], [-5.85, 1.38, 14.9], [-5.85, 4.14, 14.9], [-7.8, 2.76, 16.28], [-5.85, 0.0, 16.28], [-7.8, 0.0, 16.28], [-5.85, 4.14, 17.66], [-5.85, 1.38, 17.66], [-7.8, 0.0, 19.04], [-5.85, 2.76, 19.04], [-7.8, 2.76, 19.04], [-5.85, 1.41, 20.46], [-5.85, 4.17, 20.39], [-7.8, 2.77, 21.75], [-5.86, 0.0, 21.77], [-7.81, 0.01, 21.8], [-5.84, 4.04, 23.06], [-5.84, 1.25, 23.25], [-7.77, 0.06, 24.4], [-5.92, 2.78, 24.5], [-7.74, 2.64, 24.4], [-5.84, 4.43, 25.57], [-1.95, 4.44, 6.94], [-3.9, 0.07, 8.02], [-1.95, 3.03, 7.97], [-3.9, 2.6, 7.85], [-1.95, 1.2, 9.26], [-1.95, 3.96, 9.52], [-3.9, 2.79, 10.79], [-1.95, 0.07, 10.75], [-3.9, 5.5, 10.75], [-1.95, 4.14, 12.14], [-1.95, 1.38, 12.14], [-3.9, 0.0, 13.52], [-1.95, 2.76, 13.52], [-3.9, 2.76, 13.52], [-1.95, 1.38, 14.9], [-1.95, 4.14, 14.9], [-3.9, 2.76, 16.28], [-1.95, 0.0, 16.28], [-3.9, 0.0, 16.28], [-1.95, 4.14, 17.66], [-1.95, 1.38, 17.66], [-3.9, 0.0, 19.04], [-1.95, 2.76, 19.04], [-3.9, 2.76, 19.04], [-1.93, 1.43, 20.52], [-1.94, 4.18, 20.41], [-3.94, 2.77, 21.74], [-1.95, 5.51, 21.78], [-3.88, 0.02, 21.8], [-1.96, 4.0, 23.12], [-1.88, 1.21, 23.41], [-3.96, 0.05, 24.39], [-2.09, 2.76, 24.5], [-3.92, 2.63, 24.38], [-2.32, 4.37, 25.69], [-9.75, 4.44, 6.94], [-11.7, 0.07, 8.02], [-9.75, 3.03, 7.97], [-11.7, 2.6, 7.85], [-9.75, 1.2, 9.26], [-9.76, 3.96, 9.52], [-11.7, 2.79, 10.79], [-9.75, 0.07, 10.75], [-11.71, 5.5, 10.75], [-9.76, 4.14, 12.14], [-9.76, 1.38, 12.14], [0.0, 0.0, 13.52], [-9.76, 2.76, 13.52], [0.0, 2.76, 13.52], [-9.76, 1.38, 14.9], [-9.76, 4.14, 14.9], [0.0, 2.76, 16.28], [-9.76, 0.0, 16.28], [0.0, 0.0, 16.28], [-9.76, 4.14, 17.66], [-9.76, 1.38, 17.66], [0.0, 0.0, 19.04], [-9.76, 2.76, 19.04], [0.0, 2.76, 19.04], [-9.77, 1.43, 20.52], [-9.76, 4.18, 20.4], [-0.01, 2.75, 21.81], [-9.78, 5.5, 21.79], [-11.7, 5.48, 21.84], [-9.72, 3.99, 23.11], [-9.8, 1.21, 23.4], [-0.02, 5.45, 24.6], [-9.79, 2.77, 24.51], [-11.66, 2.81, 24.55], [-9.37, 4.33, 25.7], [-7.31, 3.1, 37.86], [-5.85, 4.48, 37.12], [-5.84, 3.1, 35.41], [-7.31, 4.48, 34.55], [-7.31, 3.1, 32.87], [-5.84, 4.48, 32.02], [-5.84, 3.1, 30.31], [-7.3, 4.48, 29.44], [-7.31, 3.06, 27.76], [-5.84, 4.49, 26.97], [-4.39, 3.1, 37.86], [-2.92, 4.48, 37.12], [-2.92, 3.1, 35.41], [-4.38, 4.48, 34.55], [-4.38, 3.1, 32.87], [-2.91, 4.48, 32.02], [-2.93, 3.1, 30.34], [-4.38, 4.48, 29.44], [-4.36, 3.06, 27.76], [-2.86, 4.46, 27.0], [-1.46, 3.1, 37.86], [-11.7, 4.48, 37.12], [-11.7, 3.1, 35.41], [-1.45, 4.48, 34.55], [-1.45, 3.1, 32.87], [-11.69, 4.48, 32.02], [-11.69, 3.1, 30.35], [-1.48, 4.47, 29.53], [-1.43, 3.07, 27.84], [-11.69, 4.47, 27.32], [-10.24, 3.1, 37.86], [-8.78, 4.48, 37.12], [-8.77, 3.1, 35.41], [-10.23, 4.48, 34.55], [-10.23, 3.1, 32.87], [-8.77, 4.48, 32.02], [-8.75, 3.1, 30.34], [-10.21, 4.47, 29.53], [-10.24, 3.07, 27.84], [-8.82, 4.45, 26.99], [-7.31, 0.34, 37.86], [-5.85, 1.72, 37.12], [-5.84, 0.34, 35.41], [-7.31, 1.72, 34.55], [-7.31, 0.34, 32.87], [-5.84, 1.72, 32.02], [-5.84, 0.34, 30.31], [-7.3, 1.72, 29.46], [-7.33, 0.37, 27.76], [-5.84, 1.73, 26.89], [-4.39, 0.34, 37.86], [-2.92, 1.72, 37.12], [-2.92, 0.34, 35.41], [-4.38, 1.72, 34.55], [-4.38, 0.34, 32.87], [-2.91, 1.72, 32.02], [-2.93, 0.34, 30.34], [-4.38, 1.72, 29.46], [-4.35, 0.37, 27.76], [-2.86, 1.71, 26.97], [-1.46, 0.34, 37.86], [-11.7, 1.72, 37.12], [-11.7, 0.34, 35.41], [-1.45, 1.72, 34.55], [-1.45, 0.34, 32.87], [-11.69, 1.72, 32.02], [-11.69, 0.33, 30.35], [-1.46, 1.72, 29.51], [-1.43, 0.35, 27.84], [-11.69, 1.69, 27.18], [-10.24, 0.34, 37.86], [-8.78, 1.72, 37.12], [-8.77, 0.34, 35.41], [-10.23, 1.72, 34.55], [-10.23, 0.34, 32.87], [-8.77, 1.72, 32.02], [-8.75, 0.34, 30.34], [-10.22, 1.72, 29.51], [-10.24, 0.35, 27.85], [-8.82, 1.71, 26.97]], "relaxed_positions_A": [[-5.85, 4.44, 6.94], [-7.8, 0.07, 8.02], [-5.85, 3.03, 7.97], [-7.8, 2.6, 7.85], [-5.85, 1.2, 9.26], [-5.85, 3.96, 9.52], [-7.8, 2.79, 10.79], [-5.85, 0.07, 10.75], [-7.8, 5.5, 10.75], [-5.85, 4.14, 12.14], [-5.85, 1.38, 12.14], [-7.8, 0.0, 13.52], [-5.85, 2.76, 13.52], [-7.8, 2.76, 13.52], [-5.85, 1.38, 14.9], [-5.85, 4.14, 14.9], [-7.8, 2.76, 16.28], [-5.85, 0.0, 16.28], [-7.8, 0.0, 16.28], [-5.85, 4.14, 17.66], [-5.85, 1.38, 17.66], [-7.8, 0.0, 19.04], [-5.85, 2.76, 19.04], [-7.8, 2.76, 19.04], [-5.86, 1.42, 20.48], [-5.85, 4.17, 20.39], [-7.8, 2.76, 21.74], [-5.85, 0.01, 21.75], [-7.81, 0.01, 21.81], [-5.85, 3.98, 23.07], [-5.85, 1.17, 23.3], [-7.77, 0.0, 24.44], [-5.85, 2.76, 24.42], [-7.76, 2.55, 24.41], [-5.85, 4.26, 25.69], [-1.95, 4.44, 6.94], [-3.9, 0.07, 8.02], [-1.95, 3.03, 7.97], [-3.9, 2.6, 7.85], [-1.95, 1.2, 9.26], [-1.95, 3.96, 9.52], [-3.9, 2.79, 10.79], [-1.95, 0.07, 10.75], [-3.9, 5.5, 10.75], [-1.95, 4.14, 12.14], [-1.95, 1.38, 12.14], [-3.9, 0.0, 13.52], [-1.95, 2.76, 13.52], [-3.9, 2.76, 13.52], [-1.95, 1.38, 14.9], [-1.95, 4.14, 14.9], [-3.9, 2.76, 16.28], [-1.95, 0.0, 16.28], [-3.9, 0.0, 16.28], [-1.95, 4.14, 17.66], [-1.95, 1.38, 17.66], [-3.9, 0.0, 19.04], [-1.95, 2.76, 19.04], [-3.9, 2.76, 19.04], [-1.93, 1.44, 20.54], [-1.95, 4.19, 20.4], [-3.91, 2.76, 21.74], [-1.93, 5.52, 21.79], [-3.89, 0.02, 21.8], [-2.02, 3.96, 23.1], [-1.89, 1.15, 23.44], [-3.94, -0.0, 24.44], [-1.99, 2.77, 24.47], [-3.95, 2.55, 24.42], [-2.38, 4.17, 25.78], [-9.75, 4.44, 6.94], [-11.7, 0.07, 8.02], [-9.75, 3.03, 7.97], [-11.7, 2.6, 7.85], [-9.75, 1.2, 9.26], [-9.76, 3.96, 9.52], [-11.7, 2.79, 10.79], [-9.75, 0.07, 10.75], [-11.71, 5.5, 10.75], [-9.76, 4.14, 12.14], [-9.76, 1.38, 12.14], [0.0, 0.0, 13.52], [-9.76, 2.76, 13.52], [0.0, 2.76, 13.52], [-9.76, 1.38, 14.9], [-9.76, 4.14, 14.9], [0.0, 2.76, 16.28], [-9.76, 0.0, 16.28], [0.0, 0.0, 16.28], [-9.76, 4.14, 17.66], [-9.76, 1.38, 17.66], [0.0, 0.0, 19.04], [-9.76, 2.76, 19.04], [0.0, 2.76, 19.04], [-9.78, 1.44, 20.54], [-9.76, 4.19, 20.41], [0.0, 2.76, 21.8], [-9.77, 5.51, 21.79], [-11.71, 5.46, 21.85], [-9.69, 3.96, 23.11], [-9.82, 1.15, 23.45], [-0.0, 5.45, 24.7], [-9.72, 2.76, 24.47], [-11.7, 2.81, 24.52], [-9.32, 4.17, 25.78], [-7.32, 2.87, 37.95], [-5.86, 4.25, 37.21], [-5.85, 2.87, 35.5], [-7.32, 4.25, 34.65], [-7.31, 2.87, 32.96], [-5.85, 4.25, 32.12], [-5.85, 2.87, 30.42], [-7.31, 4.25, 29.56], [-7.33, 2.85, 27.88], [-5.85, 4.27, 27.1], [-4.4, 2.87, 37.95], [-2.93, 4.25, 37.21], [-2.93, 2.87, 35.5], [-4.39, 4.25, 34.65], [-4.39, 2.87, 32.96], [-2.92, 4.25, 32.12], [-2.93, 2.87, 30.43], [-4.39, 4.25, 29.56], [-4.37, 2.85, 27.88], [-2.87, 4.24, 27.11], [-1.47, 2.87, 37.95], [-11.71, 4.25, 37.21], [-11.71, 2.87, 35.5], [-1.46, 4.25, 34.65], [-1.46, 2.87, 32.96], [-11.7, 4.25, 32.12], [-11.7, 2.87, 30.45], [-1.46, 4.25, 29.62], [-1.43, 2.85, 27.94], [-11.7, 4.25, 27.3], [-10.25, 2.87, 37.95], [-8.79, 4.25, 37.21], [-8.78, 2.87, 35.5], [-10.24, 4.25, 34.65], [-10.24, 2.87, 32.96], [-8.77, 4.25, 32.12], [-8.77, 2.87, 30.43], [-10.23, 4.25, 29.62], [-10.27, 2.85, 27.94], [-8.83, 4.24, 27.11], [-7.32, 0.11, 37.95], [-5.86, 1.49, 37.21], [-5.85, 0.11, 35.5], [-7.32, 1.49, 34.65], [-7.31, 0.11, 32.96], [-5.85, 1.49, 32.12], [-5.85, 0.11, 30.42], [-7.32, 1.5, 29.56], [-7.34, 0.15, 27.89], [-5.85, 1.5, 27.12], [-4.4, 0.11, 37.95], [-2.93, 1.49, 37.21], [-2.93, 0.11, 35.5], [-4.39, 1.49, 34.65], [-4.39, 0.11, 32.96], [-2.92, 1.49, 32.12], [-2.93, 0.11, 30.44], [-4.38, 1.5, 29.56], [-4.36, 0.15, 27.89], [-2.89, 1.48, 27.15], [-1.47, 0.11, 37.95], [-11.71, 1.49, 37.21], [-11.71, 0.11, 35.5], [-1.46, 1.49, 34.65], [-1.46, 0.11, 32.96], [-11.7, 1.49, 32.12], [-11.7, 0.11, 30.45], [-1.46, 1.49, 29.62], [-1.43, 0.12, 27.96], [-11.7, 1.46, 27.24], [-10.25, 0.11, 37.95], [-8.79, 1.49, 37.21], [-8.78, 0.11, 35.5], [-10.24, 1.49, 34.65], [-10.24, 0.11, 32.96], [-8.77, 1.49, 32.12], [-8.77, 0.11, 30.44], [-10.24, 1.49, 29.62], [-10.27, 0.12, 27.96], [-8.81, 1.48, 27.15]], "largest_force_eV_per_A": 0.07}, "notes_on_the_results": {"warnings": ["SrTiO₃'s bare levels, and so the dipole, are those of its partly filled plane, and may be far from a real surface's. So may the line-up, where the crystals hardly bond.", "The Fermi level has reached r²SCAN's own conduction band, whose carriers hold it back, so the barriers are less sure. The edges are read just behind the relaxed atoms."]}, "run_times": ["structure search with the learned potential PET-MAD and D3 (185 atoms): 326 s on 16 vCPUs (AMD EPYC).", "r²SCAN+rVV10 potentials and edges of a bulk crystal in our DFT code (5 atoms): 4 s on 16 vCPUs (AMD EPYC).", "HSE06 band edges of a bulk crystal in our DFT code (5 atoms): 5 s on 16 vCPUs (Intel Xeon).", "r²SCAN+rVV10 relaxation of a slab in our DFT code, 3 runs (80 to 185 atoms): 77 to 2,372 s each on 16 vCPUs (AMD EPYC).", "r²SCAN+rVV10 single point of a slab in our DFT code (185 atoms): 664 s on 60 vCPUs (Intel Xeon).", "r²SCAN+rVV10 single point of a slab in our DFT code, 2 runs (80 to 105 atoms): 79 to 366 s each on 16 vCPUs (AMD EPYC, Intel Xeon)."]}